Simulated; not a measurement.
{"material": "Pm-3m ZrRh₃(100) on Imma Zn₂SnO₄(001) [spinel (100)]", "family": "metals on semiconductors and insulators", "design": {"substrate": "Zn2SnO4", "film": "ZrRh3", "fit": 1}, "method": "One abrupt interface between two stoichiometric slabs in vacuum, at 0 K, with the film strained to the substrate. Indices are on the axes of each space group's standard setting. Each crystal was relaxed beforehand in r²SCAN+rVV10 in VASP. The learned potential PET-MAD ranked its faces and endings, and with D3 chose the arrangement, and but for magnetic metals and some other magnets set the film's thinning and inner displacements and each slab's far face, which DFT holds as they are. r²SCAN+rVV10 in our DFT code (PAW, 480 eV, dipole correction) relaxed up to 6 Å on each side of the interface, and the same atoms of each slab alone, for up to three pairs of endings. The values are those of the pair with the highest work of separation less the cost of its two cuts, which is the potential's less what the bare slabs gain in DFT. Band edges are those of the unstrained bulk crystals in HSE06, plus any spin–orbit shift from r²SCAN in VASP, lined up by the atoms' potentials in each slab's middle, and followed to the interface along any field there.", "check_against_measurements": {"summary": "The barriers were compared with published measurements on 249 pairs, whatever face was measured and with a pair's two barriers related by its measured gap, and were 0.45 eV off for electrons and 0.53 for holes (root mean square), with the largest misses on wide gaps. Their differences between two substrates under one metal beat predicting none, though for electrons only narrowly without the gaps of over 5 eV, but those between two metals on one substrate didn't: they were 0.44 eV off against 0.38, though 70% of those measured at 0.2 eV or more had the right sign. The works were compared with those of 62 pairs, mostly from liquid drops on ceramics or glass and then raised by 28% (the median by which the solid metals' calculated surface energies exceed their liquids' measured surface tensions), and were 0.76 J/m² too high on average, most of all on nitrides, SiC and diamond, and their differences were worse than predicting none (1.04 against 0.54 J/m²). The dipole is unchecked. Where two metals' barriers were calculated to differ by 0.65 eV or more, the measured difference was typically a third of that, so a ranking of metals is the calculation's, and may not hold in real contacts. The 25 electron barriers that were calculated at 0.6 eV or less, with 1.5 eV or more for holes, were 0.5 eV too low on average. About a fifth of the library was added after this comparison: most of its magnets, ordered alloys and semimetals, every crystal of over 24 atoms, and those with Pr, Nd or a noble gas. Eleven electron barriers with those metals, seven of them Cr's, were then 0.77 eV off, or 0.43 without Cr on BN, which was 2.2 eV too low. Three more were stopped unfinished.", "properties": {"electron barrier": {"bar": "missed, with an error in a change of substrate of 0.63 eV, against a bar of 0.40 and 1.31 for predicting no change", "least_change_taken_as_resolved": "0.65 eV"}, "hole barrier": {"bar": "missed, with an error in a change of substrate of 0.80 eV, against a bar of 0.40 and 1.71 for predicting no change", "least_change_taken_as_resolved": "0.8 eV"}}, "failed": {"a barrier's change between two metals on one substrate": "an error of 0.44 eV, against a bar of 0.40 and 0.38 for predicting no change", "work of separation": "an error in a change of 1.04 J/m², against a bar of 0.45 and 0.54 for predicting no change"}}, "known_limit": "Against measurements of liquid metals on crystals with a gap, this method's works of separation did worse than predicting no change. They are those of ideal, clean faces, and can be many times the measured ones, above all on diamond, SiC and nitrides. Our DFT code often warns that a k-mesh, which is shifted off Γ, lacks the crystal's symmetry. For 107 bulk crystals with that warning, the HSE06 gaps were within 0.1 eV of VASP's. Its effect on the slabs is untested.", "warnings": ["Zn₂SnO₄ is a small ordered cell, which stands for a crystal whose mixed atoms are usually disordered. Its gap and band edges may differ from a random one's by a few tenths of an eV.", "Nothing tests how far the two crystals would react in time, or whether this interface could be grown. Other faces, endings or oxygen contents can give very different values."], "caution": "Some of these results are doubtful; see the notes after them.", "substrate": {"formula": "Zn2SnO4", "space_group": "Imma", "lattice_lengths_A": [5.984, 6.236, 8.66], "face": "(001)", "cells_in_the_ending": 1, "outer_planes_before_relaxing": "Zn, Zn₂O₄ at 0.9 Å, Zn at 1.9 Å", "on_the_relaxed_bare_face": "each element's outermost atom lies at a depth of 0.0 Å for Zn, 0.2 Å for O and 2.5 Å for Sn", "hse06_gap_eV": 2.82, "r2scan_rvv10_gap_without_spin_orbit_coupling_eV": 1.53, "spin_orbit_coupling_included": true, "bare_ionisation_energy_eV": 6.77, "bare_electron_affinity_eV": 3.96}, "film": {"formula": "ZrRh3", "space_group": "Pm-3m", "lattice_lengths_A": [3.922, 3.922, 3.922], "face": "(100)", "cells_in_the_ending": 1, "outer_planes_before_relaxing": "ZrRh, Rh₂ at 2.0 Å", "on_the_relaxed_bare_face": "each element's outermost atom lies at a depth of 0.0 Å for Rh and 0.0 Å for Zr", "note": "The lattice lengths are the unstrained crystal's, and the bare levels the strained film's.", "bare_work_function_eV": 4.58}, "fit": "5 cells of ZrRh₃(100) on 2 of Zn₂SnO₄(001), with [02-1] along [110], in 74.6 Å² and 228 atoms; the film is strained by +0.6% and −3.5% in the plane and +1.7% along its normal", "values": {"electron_barrier_eV": -0.07, "hole_barrier_eV": 2.88, "work_of_separation_J_per_m2": 2.41, "shortest_distance_across_A": 2.03, "interface_dipole_eV": 0.69}, "standard_errors": {"electron_barrier_eV": 0.2, "hole_barrier_eV": 0.2, "interface_dipole_eV": 0.2}, "definitions": {"electron_barrier_eV": "The substrate's conduction edge less the Fermi level.", "hole_barrier_eV": "The Fermi level less the substrate's valence edge.", "work_of_separation_J_per_m2": "The energy to part the interface into two relaxed slabs, with the film still strained.", "shortest_distance_across_A": "The shortest distance between an atom of the substrate and one of the film.", "interface_dipole_eV": "How far joining raises the film's levels against the substrate's, from where a common vacuum level puts them.", "standard_errors": "Rough allowances for tied endings, a field in a slab, charge in r²SCAN's bands or a semimetal's gap on the k-mesh. They aren't statistical, and leave out the method's own error."}, "search": ["the learned potential PET-MAD, with D3's dispersion, relaxed 32 placings of 4 pairs of endings, and has a work of separation of 2.53 J/m² for this one", "Zn₂SnO₄ ends, before relaxing and in one cell of its face, in Zn, Zn₂O₄ at 0.9 Å, Zn at 1.9 Å", "ZrRh₃ ends, before relaxing and in one cell of its face, in ZrRh, Rh₂ at 2.0 Å", "Zn₂SnO₄'s indices are on its ordered cell's axes, and its (001) is the (100) face of its parent spinel"], "other_endings": ["in the same DFT with Zn₂SnO₄ ending in Sn₂O₄, Zn at 1.2 Å, Zn₂O₄ at 2.2 Å, which ranks 0.24 J/m² behind: electron barrier −0.09 eV, hole barrier 2.91 eV, dipole +0.72 eV and work of separation 2.16 J/m², with a bare ionisation energy of 6.77 eV for Zn₂SnO₄ and Zr–O nearest across (its joined cell's furthest atom, of O, moved 0.71 Å; less sure, for charge in r²SCAN's own bands, a negative barrier and states deep in a bare slab's gap)", "in the same DFT with ZrRh₃ ending in Rh₂, ZrRh at 2.0 Å, which ranks 0.51 J/m² behind: electron barrier 0.29 eV, hole barrier 2.52 eV, dipole +0.54 eV and work of separation 1.89 J/m², with a bare work function of 4.79 eV for ZrRh₃ and Rh–O nearest across (its joined cell's furthest atom, of Zn, moved 0.42 Å; less sure, for charge in r²SCAN's own bands and a rearranged bare slab)"], "bonding": "shortest distance across 2.03 Å (Zr–O, the film's atom first); contacts within 1.17 times their covalent radii and 0.7 Å of both atoms' shortest: Zr–O 8.0 per nm² at 2.03–2.54 Å, Rh–O 1.3 per nm² at 2.40 Å, Rh–Zn 10.7 per nm² at 2.57–2.94 Å, Zr–Zn 8.0 per nm² at 2.73–3.03 Å", "structure": {"cell_A": [[5.984, 6.236, 0.0], [-5.984, 6.236, 0.0], [0.0, 0.0, 50.4]], "symbols": "O O Sn Sn O O Zn O O Zn Zn O O Zn O O Sn Sn O O Zn O O Zn Zn O O Zn O O Sn Sn O O Zn O O Zn Zn O O Zn O O Sn Sn O O Zn O O Zn Zn O O Zn O O Sn Sn O O Zn O O Zn Zn O O Zn O O Sn Sn O O Zn O O Zn Zn O O Zn O O Sn Sn O O Zn O O Zn Zn O O Zn O O Sn Sn O O Zn O O Zn Zn O O Zn O O Sn Sn O O Zn O O Zn Zn O O Zn O O Sn Sn O O Zn O O Zn Zn O O Zn O O Sn Sn O O Zn O O Zn Zn O O Zn O O Sn Sn O O Zn O O Zn Zn O O Zn Rh Rh Zr Rh Rh Rh Zr Rh Rh Rh Zr Rh Rh Rh Zr Rh Rh Rh Zr Rh Rh Rh Zr Rh Rh Rh Zr Rh Rh Rh Zr Rh Rh Rh Zr Rh Rh Rh Zr Rh Rh Rh Zr Rh Rh Rh Zr Rh Rh Rh Zr Rh Rh Rh Zr Rh Rh Rh Zr Rh", "substrate_atoms": 168, "positions_from_the_learned_potential_A": [[-1.34, 10.91, 7.13], [1.34, 4.68, 7.14], [-0.0, 12.47, 7.35], [-0.0, 3.12, 7.35], [1.32, 1.56, 7.2], [-1.32, 7.79, 7.2], [2.99, 4.67, 8.31], [-0.0, 0.1, 9.35], [-0.0, 3.01, 9.35], [-4.46, 7.79, 9.35], [-1.53, 7.79, 9.34], [-3.0, 9.27, 9.47], [-3.0, 6.32, 9.47], [-0.0, 4.68, 10.38], [-4.38, 7.79, 11.51], [-1.6, 7.79, 11.51], [-2.99, 9.35, 11.52], [-2.99, 6.24, 11.52], [4.38, 4.68, 11.56], [1.6, 4.68, 11.56], [0.0, 1.56, 12.74], [2.99, 3.22, 13.56], [2.99, 6.13, 13.56], [-1.5, 10.91, 13.68], [1.5, 4.68, 13.68], [0.0, 6.13, 13.81], [0.0, 3.22, 13.81], [-2.99, 7.79, 14.63], [-1.4, 10.91, 15.84], [1.4, 4.68, 15.84], [-5.98, 6.24, 15.85], [0.0, 3.12, 15.85], [1.4, 1.56, 15.86], [-1.4, 7.79, 15.86], [2.99, 4.68, 17.07], [0.0, 0.11, 17.89], [0.0, 3.01, 17.89], [-4.49, 7.79, 18.01], [-1.5, 7.79, 18.01], [-2.99, 9.25, 18.14], [-2.99, 6.34, 18.14], [0.0, 4.68, 18.96], [-4.39, 7.79, 20.17], [-1.59, 7.79, 20.17], [-2.99, 9.35, 20.18], [-2.99, 6.24, 20.18], [4.39, 4.68, 20.19], [1.59, 4.68, 20.19], [0.0, 1.56, 21.4], [2.99, 3.22, 22.22], [2.99, 6.13, 22.22], [-1.5, 10.91, 22.34], [1.5, 4.68, 22.34], [0.0, 6.13, 22.47], [0.0, 3.22, 22.47], [-2.99, 7.79, 23.29], [-1.4, 10.91, 24.5], [1.4, 4.68, 24.5], [-5.98, 6.24, 24.51], [0.0, 3.12, 24.51], [1.4, 1.56, 24.51], [-1.4, 7.79, 24.51], [2.99, 4.68, 25.73], [-0.03, 0.1, 26.56], [-0.02, 3.0, 26.56], [1.47, 1.55, 26.64], [-1.47, 7.81, 26.63], [-3.01, 9.25, 26.73], [-2.98, 6.34, 26.73], [0.0, 4.68, 27.56], [-4.4, 7.74, 28.76], [-1.58, 7.85, 28.76], [2.97, 3.13, 28.73], [-2.97, 6.23, 28.73], [4.37, 4.73, 28.87], [1.5, 4.62, 28.92], [0.01, 1.19, 30.12], [3.11, 3.28, 30.73], [2.72, 6.0, 30.99], [4.4, 4.66, 31.03], [1.19, 4.18, 31.12], [-0.9, 7.18, 31.44], [0.91, 2.19, 31.44], [-2.99, 7.8, 31.6], [-1.34, 4.68, 7.13], [1.34, 10.91, 7.14], [-0.0, 6.23, 7.35], [-0.0, 9.36, 7.35], [1.32, 7.79, 7.2], [-1.32, 1.56, 7.2], [-2.99, 4.67, 8.31], [-0.0, 6.34, 9.35], [-0.0, 9.25, 9.35], [1.52, 7.79, 9.35], [4.45, 7.79, 9.34], [2.99, 9.27, 9.47], [2.99, 6.32, 9.47], [-0.0, 10.91, 10.38], [1.6, 7.79, 11.51], [4.38, 7.79, 11.51], [2.99, 9.35, 11.52], [2.99, 6.24, 11.52], [-1.6, 4.68, 11.56], [-4.38, 4.68, 11.56], [0.0, 7.79, 12.74], [-2.99, 3.22, 13.56], [-2.99, 6.13, 13.56], [-1.5, 4.68, 13.68], [-4.49, 4.68, 13.68], [0.0, 12.37, 13.81], [0.0, 9.46, 13.81], [2.99, 7.79, 14.63], [-1.4, 4.68, 15.84], [1.4, 10.91, 15.84], [0.0, 6.24, 15.85], [0.0, 9.35, 15.85], [1.4, 7.79, 15.86], [-1.4, 1.56, 15.86], [-2.99, 4.68, 17.07], [0.0, 6.34, 17.89], [0.0, 9.25, 17.89], [1.5, 7.79, 18.01], [-1.5, 1.56, 18.01], [2.99, 9.25, 18.14], [2.99, 6.34, 18.14], [0.0, 10.91, 18.96], [1.59, 7.79, 20.17], [4.39, 7.79, 20.17], [-2.99, 3.12, 20.18], [2.99, 6.24, 20.18], [-1.59, 4.68, 20.19], [-4.39, 4.68, 20.19], [0.0, 7.79, 21.4], [-2.99, 3.22, 22.22], [-2.99, 6.13, 22.22], [-1.5, 4.68, 22.34], [-4.49, 4.68, 22.34], [0.0, 12.37, 22.47], [0.0, 9.46, 22.47], [2.99, 7.79, 23.29], [-1.4, 4.68, 24.5], [1.4, 10.91, 24.5], [0.0, 6.24, 24.51], [0.0, 9.35, 24.51], [1.4, 7.79, 24.51], [-1.4, 1.56, 24.51], [-2.99, 4.68, 25.73], [0.02, 6.36, 26.56], [0.03, 9.26, 26.56], [1.52, 7.84, 26.66], [4.47, 7.76, 26.66], [3.05, 9.24, 26.88], [2.93, 6.35, 26.89], [0.0, 10.91, 27.62], [1.62, 7.9, 29.03], [4.36, 7.69, 29.04], [-2.86, 3.15, 28.91], [2.86, 6.2, 28.92], [-1.5, 4.74, 28.91], [-4.37, 4.63, 28.88], [-0.01, 8.18, 30.11], [-2.72, 3.35, 30.99], [-3.1, 6.08, 30.73], [-1.18, 5.19, 31.12], [-4.38, 4.69, 31.04], [5.67, 5.99, 31.63], [0.29, 9.63, 31.59], [2.99, 7.8, 31.65], [-0.59, 2.81, 43.26], [3.0, 7.8, 43.27], [-2.39, 3.44, 41.37], [4.79, 7.18, 41.39], [-0.6, 2.81, 39.39], [2.99, 7.8, 39.4], [-2.4, 3.43, 37.42], [4.79, 7.17, 37.41], [-0.64, 2.82, 35.44], [2.99, 7.8, 35.4], [-2.37, 3.55, 33.4], [4.7, 7.17, 33.49], [-2.99, 7.8, 43.26], [-5.38, 6.55, 43.27], [1.2, 2.19, 41.37], [-3.59, 5.93, 41.39], [-2.99, 7.8, 39.39], [-5.38, 6.55, 39.4], [1.19, 2.18, 37.42], [-3.59, 5.93, 37.42], [-2.99, 7.8, 35.46], [-5.39, 6.53, 35.43], [1.04, 2.2, 33.46], [-3.55, 5.97, 33.53], [4.19, 5.3, 43.26], [1.8, 4.06, 43.27], [2.39, 5.93, 41.37], [-2.39, 9.67, 41.39], [4.19, 5.3, 39.39], [1.8, 4.06, 39.4], [2.4, 5.93, 37.42], [-2.39, 9.67, 37.42], [4.18, 5.3, 35.42], [1.79, 4.05, 35.45], [2.37, 5.81, 33.4], [-2.43, 9.62, 33.53], [1.8, 10.29, 43.26], [-0.59, 9.05, 43.27], [0.0, 10.92, 41.37], [1.2, 8.42, 41.39], [1.8, 10.29, 39.39], [-0.6, 9.05, 39.4], [0.0, 10.92, 37.42], [1.2, 8.43, 37.41], [1.81, 10.3, 35.41], [-0.59, 9.06, 35.43], [0.0, 10.92, 33.37], [1.29, 8.43, 33.49], [0.6, 6.55, 43.26], [-1.79, 5.3, 43.27], [-1.2, 7.18, 41.37], [0.0, 4.68, 41.39], [0.6, 6.55, 39.39], [-1.79, 5.3, 39.4], [-1.19, 7.18, 37.42], [0.0, 4.68, 37.41], [0.65, 6.54, 35.44], [-1.79, 5.31, 35.45], [-1.04, 7.16, 33.46], [0.0, 4.68, 33.43]], "relaxed_positions_A": [[-1.34, 10.91, 7.13], [1.34, 4.68, 7.14], [-0.0, 12.47, 7.35], [-0.0, 3.12, 7.35], [1.32, 1.56, 7.2], [-1.32, 7.79, 7.2], [2.99, 4.67, 8.31], [-0.0, 0.1, 9.35], [-0.0, 3.01, 9.35], [-4.46, 7.79, 9.35], [-1.53, 7.79, 9.34], [-3.0, 9.27, 9.47], [-3.0, 6.32, 9.47], [-0.0, 4.68, 10.38], [-4.38, 7.79, 11.51], [-1.6, 7.79, 11.51], [-2.99, 9.35, 11.52], [-2.99, 6.24, 11.52], [4.38, 4.68, 11.56], [1.6, 4.68, 11.56], [0.0, 1.56, 12.74], [2.99, 3.22, 13.56], [2.99, 6.13, 13.56], [-1.5, 10.91, 13.68], [1.5, 4.68, 13.68], [0.0, 6.13, 13.81], [0.0, 3.22, 13.81], [-2.99, 7.79, 14.63], [-1.4, 10.91, 15.84], [1.4, 4.68, 15.84], [-5.98, 6.24, 15.85], [0.0, 3.12, 15.85], [1.4, 1.56, 15.86], [-1.4, 7.79, 15.86], [2.99, 4.68, 17.07], [0.0, 0.11, 17.89], [0.0, 3.01, 17.89], [-4.49, 7.79, 18.01], [-1.5, 7.79, 18.01], [-2.99, 9.25, 18.14], [-2.99, 6.34, 18.14], [0.0, 4.68, 18.96], [-4.39, 7.79, 20.17], [-1.59, 7.79, 20.17], [-2.99, 9.35, 20.18], [-2.99, 6.24, 20.18], [4.39, 4.68, 20.19], [1.59, 4.68, 20.19], [0.0, 1.56, 21.4], [2.99, 3.22, 22.22], [2.99, 6.13, 22.22], [-1.5, 10.91, 22.34], [1.5, 4.68, 22.34], [0.0, 6.13, 22.47], [0.0, 3.22, 22.47], [-2.99, 7.79, 23.29], [-1.4, 10.91, 24.5], [1.4, 4.68, 24.5], [-5.98, 6.24, 24.51], [0.0, 3.12, 24.51], [1.4, 1.56, 24.51], [-1.4, 7.79, 24.51], [2.99, 4.68, 25.73], [-0.03, 0.09, 26.55], [-0.02, 3.0, 26.54], [1.47, 1.55, 26.65], [-1.47, 7.81, 26.65], [-3.01, 9.25, 26.72], [-2.98, 6.34, 26.72], [0.0, 4.68, 27.57], [-4.4, 7.74, 28.74], [-1.58, 7.85, 28.74], [2.95, 3.12, 28.73], [-2.95, 6.23, 28.72], [4.37, 4.72, 28.85], [1.51, 4.62, 28.88], [-0.01, 1.19, 30.14], [3.09, 3.27, 30.71], [2.76, 6.01, 30.96], [4.42, 4.62, 31.02], [1.23, 4.18, 31.19], [-0.87, 7.2, 31.48], [0.9, 2.17, 31.47], [-2.99, 7.8, 31.64], [-1.34, 4.68, 7.13], [1.34, 10.91, 7.14], [-0.0, 6.23, 7.35], [-0.0, 9.36, 7.35], [1.32, 7.79, 7.2], [-1.32, 1.56, 7.2], [-2.99, 4.67, 8.31], [-0.0, 6.34, 9.35], [-0.0, 9.25, 9.35], [1.52, 7.79, 9.35], [4.45, 7.79, 9.34], [2.99, 9.27, 9.47], [2.99, 6.32, 9.47], [-0.0, 10.91, 10.38], [1.6, 7.79, 11.51], [4.38, 7.79, 11.51], [2.99, 9.35, 11.52], [2.99, 6.24, 11.52], [-1.6, 4.68, 11.56], [-4.38, 4.68, 11.56], [0.0, 7.79, 12.74], [-2.99, 3.22, 13.56], [-2.99, 6.13, 13.56], [-1.5, 4.68, 13.68], [-4.49, 4.68, 13.68], [0.0, 12.37, 13.81], [0.0, 9.46, 13.81], [2.99, 7.79, 14.63], [-1.4, 4.68, 15.84], [1.4, 10.91, 15.84], [0.0, 6.24, 15.85], [0.0, 9.35, 15.85], [1.4, 7.79, 15.86], [-1.4, 1.56, 15.86], [-2.99, 4.68, 17.07], [0.0, 6.34, 17.89], [0.0, 9.25, 17.89], [1.5, 7.79, 18.01], [-1.5, 1.56, 18.01], [2.99, 9.25, 18.14], [2.99, 6.34, 18.14], [0.0, 10.91, 18.96], [1.59, 7.79, 20.17], [4.39, 7.79, 20.17], [-2.99, 3.12, 20.18], [2.99, 6.24, 20.18], [-1.59, 4.68, 20.19], [-4.39, 4.68, 20.19], [0.0, 7.79, 21.4], [-2.99, 3.22, 22.22], [-2.99, 6.13, 22.22], [-1.5, 4.68, 22.34], [-4.49, 4.68, 22.34], [0.0, 12.37, 22.47], [0.0, 9.46, 22.47], [2.99, 7.79, 23.29], [-1.4, 4.68, 24.5], [1.4, 10.91, 24.5], [0.0, 6.24, 24.51], [0.0, 9.35, 24.51], [1.4, 7.79, 24.51], [-1.4, 1.56, 24.51], [-2.99, 4.68, 25.73], [0.02, 6.36, 26.54], [0.03, 9.26, 26.55], [1.51, 7.84, 26.7], [4.47, 7.75, 26.7], [3.04, 9.24, 26.87], [2.94, 6.34, 26.87], [0.0, 10.91, 27.64], [1.61, 7.89, 28.98], [4.37, 7.7, 28.99], [-2.86, 3.16, 28.91], [2.86, 6.2, 28.92], [-1.5, 4.73, 28.88], [-4.36, 4.64, 28.85], [0.01, 8.18, 30.13], [-2.76, 3.33, 30.96], [-3.07, 6.1, 30.71], [-1.21, 5.19, 31.19], [-4.37, 4.73, 31.06], [5.65, 6.0, 31.62], [0.27, 9.67, 31.54], [2.99, 7.79, 31.68], [-0.6, 2.8, 43.28], [2.99, 7.8, 43.29], [-2.4, 3.43, 41.4], [4.79, 7.17, 41.42], [-0.6, 2.81, 39.42], [2.99, 7.8, 39.43], [-2.41, 3.43, 37.43], [4.79, 7.17, 37.45], [-0.64, 2.82, 35.46], [2.99, 7.8, 35.42], [-2.38, 3.54, 33.45], [4.7, 7.17, 33.49], [-2.99, 7.79, 43.28], [-5.38, 6.55, 43.29], [1.19, 2.19, 41.4], [-3.59, 5.93, 41.42], [-2.99, 7.8, 39.42], [-5.39, 6.55, 39.43], [1.19, 2.18, 37.43], [-3.59, 5.93, 37.46], [-2.99, 7.8, 35.49], [-5.4, 6.52, 35.44], [1.03, 2.18, 33.5], [-3.55, 5.97, 33.55], [4.19, 5.3, 43.28], [1.8, 4.05, 43.29], [2.39, 5.93, 41.4], [-2.39, 9.67, 41.42], [4.19, 5.3, 39.42], [1.79, 4.05, 39.43], [2.41, 5.93, 37.43], [-2.39, 9.67, 37.46], [4.19, 5.3, 35.43], [1.77, 4.04, 35.46], [2.38, 5.81, 33.46], [-2.44, 9.62, 33.54], [1.8, 10.29, 43.28], [-0.6, 9.04, 43.29], [-0.0, 10.92, 41.4], [1.2, 8.42, 41.42], [1.79, 10.29, 39.42], [-0.6, 9.04, 39.43], [-0.0, 10.91, 37.43], [1.19, 8.42, 37.45], [1.79, 10.29, 35.43], [-0.59, 9.07, 35.44], [-0.0, 10.92, 33.33], [1.28, 8.42, 33.49], [0.6, 6.55, 43.28], [-1.79, 5.3, 43.29], [-1.2, 7.17, 41.4], [-0.0, 4.68, 41.42], [0.6, 6.55, 39.42], [-1.8, 5.3, 39.43], [-1.19, 7.17, 37.43], [-0.0, 4.68, 37.46], [0.64, 6.53, 35.46], [-1.78, 5.31, 35.46], [-1.04, 7.17, 33.5], [0.0, 4.68, 33.4]], "largest_force_eV_per_A": 0.034}, "notes_on_the_results": {"warnings": ["The Fermi level has reached r²SCAN's own conduction band, whose carriers hold it back, so the barriers are less sure. The edges are read just behind the relaxed atoms.", "A negative barrier's size isn't reliable, since the edges were corrected after the charge had settled, and the k-mesh misses the band's extremum. It means that there is little or no barrier, and that the other is about the gap.", "The joined cell has rearranged, moving an atom of O in Zn₂SnO₄ by 1.4 Å, and another search could end elsewhere.", "Alone, the slab of Zn₂SnO₄ has rearranged, moving an atom of Zn by 1.3 Å. Its bare levels are that slab's, and the work is measured against it."]}, "run_times": ["structure search with the learned potential PET-MAD and D3 (228 atoms): 697 s on 16 vCPUs (AMD EPYC).", "r²SCAN+rVV10 potentials and edges of a bulk crystal in our DFT code (14 atoms): 10 s on 16 vCPUs (AMD EPYC).", "HSE06 band edges of a bulk crystal in our DFT code (14 atoms): 15 s on 16 vCPUs (AMD EPYC).", "r²SCAN+rVV10 relaxation of a slab in our DFT code, 7 runs (60 to 228 atoms): 93 to 929 s each on 16 vCPUs (Intel Xeon).", "r²SCAN+rVV10 single point of a slab in our DFT code, 3 runs (228 atoms): 330 to 401 s each on 60 vCPUs (Intel Xeon).", "r²SCAN+rVV10 single point of a slab in our DFT code, 4 runs (60 to 168 atoms): 98 to 383 s each on 16 vCPUs (Intel Xeon)."]}